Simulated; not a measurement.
{"material": "I4mm Pb₂ZrTiO₆(110) [perovskite (100)] on P4₂/nmc ZrO₂(001)", "family": "junctions of semiconductors and insulators", "design": {"substrate": "ZrO2 P4_2/nmc", "film": "Pb2ZrTiO6", "fit": 1}, "method": "One abrupt interface between two stoichiometric slabs in vacuum, at 0 K, with the film strained to the substrate. Indices are on the axes of each space group's standard setting. Each crystal was relaxed beforehand in r²SCAN+rVV10 in VASP. The learned potential PET-MAD ranked its faces and endings, and with D3 chose the arrangement, and but for magnetic metals and some other magnets set the film's thinning and inner displacements and each slab's far face, which DFT holds as they are. r²SCAN+rVV10 in our DFT code (PAW, 480 eV, dipole correction) relaxed up to 6 Å on each side of the interface, and the same atoms of each slab alone, for up to three pairs of endings. The values are those of the pair with the highest work of separation less the cost of its two cuts, which is the potential's less what the bare slabs gain in DFT. Band edges are those of the unstrained bulk crystals in HSE06, plus any spin–orbit shift, lined up by the atoms' potentials in each slab's middle, and followed to the interface along any field there. The spin–orbit shifts of Pb₂ZrTiO₆ are HSE06's own, on that build. They're how far the whole zone's edges move, against the mean potential, when the coupling is turned on. The spin–orbit shifts of ZrO₂ are from r²SCAN in VASP.", "check_against_measurements": {"summary": "The valence offsets were compared with published measurements on 103 pairs, whatever face was measured, and the conduction offsets on 40, many of them derived from measured gaps. They were 0.91 and 0.93 eV off (root mean square). Half of the valence offsets were within 0.38 eV, but 19 missed by over 1 eV, and the worst by 3.9 eV. Sorted afterwards, those with a face that is said to be made neutral by a partly filled plane, or with a warning of a field, did no better than predicting no change, and those with a gap of over 6 eV were about 1.2 eV off. The work and the dipole are unchecked. About a fifth of the library was added after this comparison: most of its magnets, ordered alloys and semimetals, every crystal of over 24 atoms, and those with Pr, Nd or a noble gas.", "properties": {"valence offset": {"bar": "missed, with a mean error in a change of 0.92 eV, against a bar of 0.35 and 1.76 for predicting no change", "least_change_taken_as_resolved": "0.95 eV"}, "conduction offset": {"bar": "missed, with a mean error in a change of 0.70 eV, against a bar of 0.35 and 1.42 for predicting no change", "least_change_taken_as_resolved": "0.95 eV"}}}, "known_limit": "Our DFT code often warns that a k-mesh, which is shifted off Γ, lacks the crystal's symmetry. For 107 bulk crystals with that warning, the HSE06 gaps were within 0.1 eV of VASP's. Its effect on the slabs is untested.", "warnings": ["Pb₂ZrTiO₆ is a small ordered cell, which stands for a crystal whose mixed atoms are usually disordered. Its gap and band edges may differ from a random one's by a few tenths of an eV.", "Nothing tests how far the two crystals would react in time, or whether this interface could be grown. Other faces, endings or oxygen contents can give very different values."], "caution": "Some of these results are doubtful; see the notes after them.", "substrate": {"formula": "ZrO2", "space_group": "P4_2/nmc", "lattice_lengths_A": [3.596, 3.596, 5.201], "face": "(001)", "cells_in_the_ending": 1, "outer_planes_before_relaxing": "O, Zr at 1.0 Å, O at 2.1 Å, O at 2.6 Å", "on_the_relaxed_bare_face": "each element's outermost atom lies at a depth of 0.0 Å for O and 0.9 Å for Zr", "hse06_gap_eV": 5.69, "r2scan_rvv10_gap_without_spin_orbit_coupling_eV": 4.58, "spin_orbit_coupling_included": true, "bare_ionisation_energy_eV": 8.9, "bare_electron_affinity_eV": 3.21}, "film": {"formula": "Pb2ZrTiO6", "space_group": "I4mm", "lattice_lengths_A": [5.683, 5.683, 8.287], "face": "(110)", "cells_in_the_ending": 1, "outer_planes_before_relaxing": "ZrTiO₄, Pb₂O₂ at 2.0 Å", "on_the_relaxed_bare_face": "each element's outermost atom lies at a depth of 0.0 Å for O, 0.4 Å for Zr, 0.4 Å for Ti and 1.8 Å for Pb", "note": "The lattice lengths are the unstrained crystal's, and the bare levels the strained film's.", "hse06_gap_eV": 3.11, "r2scan_rvv10_gap_without_spin_orbit_coupling_eV": 2.58, "spin_orbit_coupling_included": true, "bare_ionisation_energy_eV": 6.09, "bare_electron_affinity_eV": 2.98}, "fit": "2 cells of Pb₂ZrTiO₆(110) on 5 of ZrO₂(001), with [1-10] along [120], in 64.7 Å² and 205 atoms; the film is strained by +0.0% and −3.0% in the plane and +1.6% along its normal", "values": {"valence_offset_eV": 1.57, "conduction_offset_eV": -1.01, "work_of_separation_J_per_m2": 1.54, "shortest_distance_across_A": 1.94, "interface_dipole_eV": -1.24, "alignment": "straddling (type I), with the lower conduction edge in Pb₂ZrTiO₆ and the higher valence edge in Pb₂ZrTiO₆"}, "standard_errors": {}, "definitions": {"valence_offset_eV": "The film's valence edge less the substrate's.", "conduction_offset_eV": "The film's conduction edge less the substrate's.", "work_of_separation_J_per_m2": "The energy to part the interface into two relaxed slabs, with the film still strained.", "shortest_distance_across_A": "The shortest distance between an atom of the substrate and one of the film.", "interface_dipole_eV": "How far joining raises the film's levels against the substrate's, from where a common vacuum level puts them."}, "search": ["the learned potential PET-MAD, with D3's dispersion, relaxed 64 placings of 2 pairs of endings, and has a work of separation of 1.54 J/m² for this one", "ZrO₂ ends, before relaxing and in one cell of its face, in O, Zr at 1.0 Å, O at 2.1 Å, O at 2.6 Å", "Pb₂ZrTiO₆ ends, before relaxing and in one cell of its face, in ZrTiO₄, Pb₂O₂ at 2.0 Å", "Pb₂ZrTiO₆'s indices are on its ordered cell's axes, and its (110) is the (100) face of its parent perovskite"], "other_endings": ["in the same DFT with Pb₂ZrTiO₆ ending in Pb₂O₂, ZrTiO₄ at 2.1 Å, which ranks 1.25 J/m² behind: valence offset +3.43 eV, conduction offset +0.85 eV, dipole −0.01 eV and work of separation 0.33 J/m², with a bare ionisation energy of 5.46 eV for Pb₂ZrTiO₆ and Pb–O nearest across (its joined cell's furthest atom, of O, moved 0.47 Å; less sure, for a field in a slab and a slab that may have changed form)"], "bonding": "shortest distance across 1.94 Å (Ti–O, the film's atom first); contacts within 1.17 times their covalent radii and 0.7 Å of both atoms' shortest: Ti–O 1.5 per nm² at 1.94 Å, O–Zr 7.7 per nm² at 2.10–2.43 Å, Zr–O 6.2 per nm² at 2.17–2.23 Å", "structure": {"cell_A": [[3.596, 7.192, 0.0], [-7.192, 3.596, 0.0], [0.0, 0.0, 51.2]], "symbols": "O Zr O O Zr O O Zr O O Zr O O Zr O O Zr O O Zr O O Zr O O Zr O O Zr O O Zr O O Zr O O Zr O O Zr O O Zr O O Zr O O Zr O O Zr O O Zr O O Zr O O Zr O O Zr O O Zr O O Zr O O Zr O O Zr O O Zr O O Zr O O Zr O O Zr O O Zr O O Zr O O Zr O O Zr O O Zr O O Pb Pb O Zr Ti O O O O O Pb Pb O Zr Ti O O O O O Pb Pb O Zr Ti O O O O O Pb Pb O Zr Ti O O O O O Pb Pb O Zr Ti O O O O O Pb Pb O Zr Ti O O O O O Pb Pb O Zr Ti O O O O O Pb Pb O Zr Ti O O O O O Pb Pb O Zr Ti O O O O O Pb Pb O Zr Ti O O O O", "substrate_atoms": 105, "positions_from_the_learned_potential_A": [[-1.82, 3.6, 6.78], [-1.81, 5.4, 7.72], [-3.61, 5.4, 8.66], [-1.81, 3.6, 9.39], [-3.61, 3.6, 10.36], [-3.6, 5.4, 11.37], [-1.8, 3.6, 11.97], [-1.8, 5.39, 12.98], [-3.6, 5.39, 14.02], [-1.8, 3.6, 14.54], [-3.6, 3.6, 15.58], [-3.6, 5.39, 16.62], [-1.8, 3.6, 17.14], [-1.8, 5.39, 18.18], [-3.58, 5.36, 19.24], [-1.8, 3.56, 19.84], [-3.64, 3.65, 20.74], [-3.92, 5.38, 21.83], [-1.84, 3.87, 22.5], [-1.96, 5.5, 23.82], [-3.82, 6.1, 24.32], [-1.82, 7.2, 6.78], [-1.81, 9.0, 7.72], [-3.61, 9.0, 8.66], [-1.81, 7.2, 9.39], [-3.61, 7.19, 10.36], [-3.6, 8.99, 11.37], [-1.8, 7.19, 11.97], [-1.8, 8.99, 12.98], [-3.6, 8.99, 14.02], [-1.8, 7.19, 14.54], [-3.6, 7.19, 15.58], [-3.6, 8.99, 16.62], [-1.8, 7.19, 17.14], [-1.8, 8.99, 18.18], [-3.58, 9.01, 19.2], [-1.79, 7.16, 19.81], [-3.56, 7.14, 20.84], [-3.91, 8.89, 21.71], [-1.8, 7.21, 22.56], [-1.52, 9.09, 23.58], [-3.43, 8.78, 24.26], [-5.41, 3.6, 6.78], [-5.41, 5.4, 7.72], [-0.02, 1.81, 8.66], [-5.41, 3.6, 9.39], [3.58, 7.19, 10.36], [-0.01, 1.8, 11.37], [-5.4, 3.6, 11.97], [-5.39, 5.39, 12.98], [0.0, 1.8, 14.02], [-5.39, 3.6, 14.54], [0.0, 0.0, 15.58], [0.0, 1.8, 16.62], [-5.39, 3.6, 17.14], [-5.39, 5.39, 18.18], [-0.0, 1.78, 19.18], [-5.41, 3.6, 19.73], [-3.63, 10.7, 20.75], [0.0, 1.79, 21.75], [-5.57, 3.43, 22.31], [-5.54, 5.26, 23.36], [-0.28, 1.83, 24.45], [1.78, 3.6, 6.78], [1.78, 5.4, 7.72], [-0.02, 5.4, 8.66], [1.78, 3.6, 9.39], [-0.02, 3.6, 10.36], [-0.01, 5.4, 11.37], [1.8, 3.6, 11.97], [1.8, 5.39, 12.98], [0.0, 5.39, 14.02], [-5.39, 7.19, 14.54], [0.0, 3.6, 15.58], [0.0, 5.39, 16.62], [-5.39, 7.19, 17.14], [1.8, 5.39, 18.18], [-0.01, 5.33, 19.19], [-5.36, 7.16, 19.8], [0.05, 3.69, 20.79], [0.2, 5.45, 21.71], [1.46, 3.58, 22.66], [1.84, 5.37, 23.4], [0.01, 5.92, 24.22], [1.78, 7.2, 6.78], [-1.81, 1.8, 7.72], [-3.61, 1.81, 8.66], [1.78, 7.2, 9.39], [-0.02, 7.19, 10.36], [-0.01, 8.99, 11.37], [1.8, 7.19, 11.97], [-1.8, 1.8, 12.98], [-3.6, 1.8, 14.02], [1.8, 7.19, 14.54], [0.0, 7.19, 15.58], [-3.6, 1.8, 16.62], [1.8, 7.19, 17.14], [-1.8, 1.8, 18.18], [-3.61, 1.81, 19.24], [1.76, 7.19, 19.75], [-0.0, 7.2, 20.83], [-3.59, 1.85, 21.87], [1.86, 7.21, 22.41], [-1.74, 1.92, 23.05], [-3.16, 1.89, 24.53], [-1.36, 2.04, 44.42], [-2.62, 5.19, 44.4], [-1.18, 8.7, 44.38], [-5.7, 3.69, 44.31], [-1.88, 2.17, 42.44], [-5.43, 4.0, 42.47], [-3.54, 3.3, 42.56], [-0.18, 0.7, 42.33], [-4.86, 5.77, 42.52], [-2.25, 9.07, 42.36], [-5.38, 3.75, 40.44], [-1.06, 8.61, 40.35], [-2.75, 5.05, 40.3], [-1.73, 2.01, 40.33], [-5.43, 3.98, 38.35], [-1.83, 2.2, 38.35], [-0.09, 1.12, 38.34], [-3.57, 2.85, 38.34], [-2.65, 9.17, 38.35], [-4.35, 5.67, 38.34], [-1.73, 1.99, 36.36], [-2.83, 5.09, 36.36], [-1.03, 8.68, 36.26], [-5.34, 3.78, 36.25], [-1.83, 2.18, 34.27], [-5.43, 4.0, 34.27], [-3.68, 2.91, 34.26], [0.03, 1.05, 34.25], [-4.45, 5.58, 34.26], [-2.55, 9.26, 34.26], [-5.33, 3.79, 32.27], [-1.03, 8.68, 32.28], [-2.83, 5.09, 32.18], [-1.75, 1.99, 32.16], [-5.4, 3.95, 30.22], [-1.88, 2.23, 30.13], [-0.08, 1.09, 29.99], [-3.49, 3.0, 30.44], [-2.58, 9.16, 30.18], [-4.52, 5.77, 30.18], [-2.04, 2.45, 28.14], [-2.73, 4.9, 28.0], [-1.19, 8.43, 28.18], [-4.84, 3.62, 28.21], [-1.67, 2.14, 26.13], [-5.64, 4.0, 26.52], [-5.14, 3.73, 24.75], [-0.01, 1.21, 26.97], [-4.65, 5.67, 26.66], [-2.67, 9.37, 26.66], [-3.16, 7.44, 44.42], [2.78, 6.99, 44.4], [0.62, 3.31, 44.38], [-0.3, 5.48, 44.31], [-3.67, 7.57, 42.44], [-0.04, 5.79, 42.47], [1.86, 5.1, 42.56], [-1.98, 6.1, 42.33], [0.53, 7.57, 42.52], [-0.46, 3.68, 42.36], [0.01, 5.55, 40.44], [0.74, 3.22, 40.35], [2.65, 6.85, 40.3], [-3.53, 7.4, 40.33], [-0.04, 5.78, 38.35], [-3.63, 7.6, 38.35], [-1.89, 6.51, 38.34], [1.83, 4.65, 38.34], [-0.85, 3.78, 38.35], [1.04, 7.46, 38.34], [-3.53, 7.38, 36.36], [2.57, 6.89, 36.36], [0.77, 3.29, 36.26], [0.05, 5.58, 36.25], [-3.63, 7.58, 34.27], [-0.03, 5.8, 34.27], [1.71, 4.71, 34.26], [-1.77, 6.45, 34.25], [0.95, 7.38, 34.26], [-0.75, 3.87, 34.26], [0.06, 5.58, 32.27], [0.77, 3.29, 32.28], [2.56, 6.89, 32.18], [-3.54, 7.38, 32.16], [-0.07, 5.76, 30.18], [-3.64, 7.55, 30.17], [-1.92, 6.49, 30.22], [1.86, 4.79, 30.26], [-0.79, 3.76, 30.3], [0.95, 7.53, 30.13], [-3.64, 7.52, 28.23], [2.58, 6.63, 28.3], [1.03, 3.14, 28.33], [-0.06, 5.47, 28.03], [-3.69, 7.51, 25.99], [0.08, 5.92, 26.16], [1.6, 4.74, 25.76], [-1.72, 6.76, 25.87], [1.02, 7.41, 26.47], [-1.63, 4.11, 25.64]], "relaxed_positions_A": [[-1.82, 3.6, 6.78], [-1.81, 5.4, 7.72], [-3.61, 5.4, 8.66], [-1.81, 3.6, 9.39], [-3.61, 3.6, 10.36], [-3.6, 5.4, 11.37], [-1.8, 3.6, 11.97], [-1.8, 5.39, 12.98], [-3.6, 5.39, 14.02], [-1.8, 3.6, 14.54], [-3.6, 3.6, 15.58], [-3.6, 5.39, 16.62], [-1.8, 3.6, 17.14], [-1.8, 5.39, 18.18], [-3.58, 5.36, 19.24], [-1.8, 3.57, 19.82], [-3.64, 3.65, 20.74], [-3.91, 5.36, 21.83], [-1.81, 3.87, 22.48], [-1.96, 5.48, 23.83], [-3.83, 6.1, 24.31], [-1.82, 7.2, 6.78], [-1.81, 9.0, 7.72], [-3.61, 9.0, 8.66], [-1.81, 7.2, 9.39], [-3.61, 7.19, 10.36], [-3.6, 8.99, 11.37], [-1.8, 7.19, 11.97], [-1.8, 8.99, 12.98], [-3.6, 8.99, 14.02], [-1.8, 7.19, 14.54], [-3.6, 7.19, 15.58], [-3.6, 8.99, 16.62], [-1.8, 7.19, 17.14], [-1.8, 8.99, 18.18], [-3.59, 9.01, 19.2], [-1.8, 7.17, 19.8], [-3.55, 7.13, 20.85], [-3.92, 8.89, 21.7], [-1.79, 7.2, 22.53], [-1.52, 9.09, 23.58], [-3.42, 8.77, 24.24], [-5.41, 3.6, 6.78], [-5.41, 5.4, 7.72], [-0.02, 1.81, 8.66], [-5.41, 3.6, 9.39], [3.58, 7.19, 10.36], [-0.01, 1.8, 11.37], [-5.4, 3.6, 11.97], [-5.39, 5.39, 12.98], [0.0, 1.8, 14.02], [-5.39, 3.6, 14.54], [0.0, 0.0, 15.58], [0.0, 1.8, 16.62], [-5.39, 3.6, 17.14], [-5.39, 5.39, 18.18], [-0.0, 1.79, 19.18], [-5.41, 3.61, 19.72], [-3.64, 10.69, 20.76], [-0.0, 1.79, 21.74], [-5.57, 3.42, 22.3], [-5.54, 5.25, 23.36], [-0.26, 1.82, 24.44], [1.78, 3.6, 6.78], [1.78, 5.4, 7.72], [-0.02, 5.4, 8.66], [1.78, 3.6, 9.39], [-0.02, 3.6, 10.36], [-0.01, 5.4, 11.37], [1.8, 3.6, 11.97], [1.8, 5.39, 12.98], [0.0, 5.39, 14.02], [-5.39, 7.19, 14.54], [0.0, 3.6, 15.58], [0.0, 5.39, 16.62], [-5.39, 7.19, 17.14], [1.8, 5.39, 18.18], [-0.01, 5.33, 19.19], [-5.35, 7.16, 19.8], [0.05, 3.68, 20.79], [0.22, 5.45, 21.71], [1.48, 3.57, 22.64], [1.84, 5.36, 23.39], [0.01, 5.91, 24.21], [1.78, 7.2, 6.78], [-1.81, 1.8, 7.72], [-3.61, 1.81, 8.66], [1.78, 7.2, 9.39], [-0.02, 7.19, 10.36], [-0.01, 8.99, 11.37], [1.8, 7.19, 11.97], [-1.8, 1.8, 12.98], [-3.6, 1.8, 14.02], [1.8, 7.19, 14.54], [0.0, 7.19, 15.58], [-3.6, 1.8, 16.62], [1.8, 7.19, 17.14], [-1.8, 1.8, 18.18], [-3.62, 1.81, 19.23], [1.75, 7.2, 19.75], [-0.01, 7.2, 20.84], [-3.57, 1.86, 21.86], [1.87, 7.21, 22.41], [-1.73, 1.92, 23.06], [-3.16, 1.88, 24.52], [-1.36, 2.04, 44.42], [-2.61, 5.19, 44.39], [-1.18, 8.7, 44.37], [-5.69, 3.68, 44.31], [-1.87, 2.17, 42.43], [-5.43, 3.99, 42.47], [-3.53, 3.3, 42.56], [-0.18, 0.7, 42.32], [-4.86, 5.77, 42.52], [-2.25, 9.07, 42.36], [-5.38, 3.74, 40.44], [-1.06, 8.61, 40.34], [-2.75, 5.05, 40.29], [-1.73, 2.0, 40.32], [-5.43, 3.98, 38.34], [-1.83, 2.2, 38.34], [-0.08, 1.11, 38.34], [-3.56, 2.85, 38.33], [-2.65, 9.17, 38.34], [-4.35, 5.66, 38.33], [-1.73, 1.98, 36.35], [-2.82, 5.09, 36.35], [-1.03, 8.68, 36.26], [-5.34, 3.78, 36.24], [-1.83, 2.18, 34.26], [-5.42, 4.0, 34.26], [-3.68, 2.91, 34.25], [0.03, 1.05, 34.25], [-4.45, 5.57, 34.26], [-2.55, 9.26, 34.25], [-5.33, 3.78, 32.27], [-1.03, 8.68, 32.27], [-2.83, 5.09, 32.17], [-1.74, 1.98, 32.16], [-5.4, 3.95, 30.21], [-1.87, 2.22, 30.13], [-0.08, 1.1, 29.96], [-3.49, 3.01, 30.42], [-2.59, 9.16, 30.17], [-4.53, 5.77, 30.16], [-2.05, 2.47, 28.13], [-2.75, 4.91, 28.03], [-1.18, 8.44, 28.18], [-4.85, 3.62, 28.2], [-1.67, 2.14, 26.13], [-5.63, 4.01, 26.5], [-5.13, 3.72, 24.74], [-0.01, 1.21, 26.97], [-4.66, 5.67, 26.65], [-2.67, 9.37, 26.65], [-3.15, 7.43, 44.42], [2.78, 6.98, 44.39], [0.62, 3.3, 44.37], [-0.3, 5.48, 44.31], [-3.67, 7.56, 42.43], [-0.03, 5.79, 42.47], [1.86, 5.1, 42.56], [-1.98, 6.09, 42.32], [0.54, 7.57, 42.52], [-0.45, 3.67, 42.36], [0.01, 5.54, 40.44], [0.74, 3.21, 40.34], [2.65, 6.85, 40.29], [-3.53, 7.4, 40.32], [-0.03, 5.77, 38.34], [-3.62, 7.59, 38.34], [-1.88, 6.51, 38.34], [1.83, 4.64, 38.33], [-0.85, 3.78, 38.34], [1.05, 7.46, 38.33], [-3.53, 7.38, 36.35], [2.57, 6.88, 36.35], [0.77, 3.29, 36.26], [0.05, 5.58, 36.24], [-3.63, 7.57, 34.26], [-0.03, 5.79, 34.26], [1.71, 4.71, 34.25], [-1.77, 6.44, 34.25], [0.95, 7.37, 34.26], [-0.75, 3.86, 34.25], [0.07, 5.58, 32.27], [0.77, 3.29, 32.27], [2.57, 6.88, 32.17], [-3.54, 7.38, 32.16], [-0.06, 5.76, 30.17], [-3.63, 7.55, 30.17], [-1.92, 6.48, 30.2], [1.87, 4.79, 30.23], [-0.78, 3.76, 30.29], [0.94, 7.54, 30.12], [-3.62, 7.51, 28.22], [2.59, 6.62, 28.29], [1.0, 3.12, 28.34], [-0.07, 5.46, 28.02], [-3.69, 7.51, 25.99], [0.09, 5.93, 26.15], [1.61, 4.77, 25.74], [-1.72, 6.77, 25.83], [1.02, 7.42, 26.47], [-1.66, 4.1, 25.59]], "largest_force_eV_per_A": 0.049}, "notes_on_the_results": {"warnings": ["The slab of Pb₂ZrTiO₆ carries a field, by which its levels are put 0.28 eV higher at the interface than in its middle. The values are less sure for that.", "The joined cell has rearranged, moving an atom of O in Pb₂ZrTiO₆ by 2.1 Å, and another search could end elsewhere.", "The crystals have begun to react or mix, and the values include that. These atoms have lost at least half of their shortest bonds to their own crystal, and are bonded to the other: 1 O of Pb₂ZrTiO₆ (from Zr to Zr).", "In the joined cell, through much of the slab of Pb₂ZrTiO₆, some distances between neighbours have changed by about 0.3 Å beyond any strain, so it may no longer have the structure that is named.", "The comparison with measurements had no search of the whole zone, and took every spin–orbit shift from r²SCAN, so it doesn't test how the edges of Pb₂ZrTiO₆ are found here."]}, "run_times": ["structure search with the learned potential PET-MAD and D3 (205 atoms): 865 s on 16 vCPUs (Intel Xeon).", "r²SCAN+rVV10 potentials and edges of a bulk crystal in our DFT code, 2 runs (6 to 10 atoms): 4 to 7 s each on 16 vCPUs (AMD EPYC).", "HSE06 band edges of a bulk crystal in our DFT code, 2 runs (6 to 10 atoms): 6 to 39 s each on 16 vCPUs (AMD EPYC, Intel Xeon).", "r²SCAN+rVV10 relaxation of a slab in our DFT code, 5 runs (100 to 205 atoms): 53 to 630 s each on 16 vCPUs (AMD EPYC).", "r²SCAN+rVV10 single point of a slab in our DFT code, 2 runs (205 atoms): 255 to 330 s each on 60 vCPUs (Intel Xeon).", "r²SCAN+rVV10 single point of a slab in our DFT code, 3 runs (100 to 105 atoms): 74 to 167 s each on 16 vCPUs (AMD EPYC, Intel Xeon).", "HSE06 band edges of ZrO₂, at listed points and over the zone, in our DFT code (6 atoms): 6 s on 16 vCPUs (Intel Xeon).", "HSE06 band edges of Pb₂ZrTiO₆, at listed points and over the zone, in our DFT code (10 atoms): 21 s on 16 vCPUs (AMD EPYC).", "HSE06 band edges of Pb₂ZrTiO₆ over the zone, without and with spin–orbit coupling, each started from r²SCAN, in our DFT code (10 atoms): 351 s on 16 vCPUs (Intel Xeon)."]}